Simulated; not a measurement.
{"property": "how strain changes a point defect's energies", "host": "rhombohedral LaAlO3", "formula": "LaAlO3", "defect": "Sr on a site of La", "symbol": "Sr_La", "method": "Plane-wave PAW DFT, in a supercell of 160 sites with one k-point away from Γ, Gaussian smearing of 0.01 eV and no symmetry, at 0 K and without vibrations, dispersion or spin–orbit coupling. Each charge starts from its own lowest site, structure and spin, which a search of many sites, rebonded shapes and random moves had found in r²SCAN and HSE06, without strain and with an older build. HSE06 relaxed the atoms to 0.005 eV/Å without strain, and to 0.01 at each strain of the series. DD-r²SCAN, r²SCAN and HSEsol each moved the atoms again, without strain. Each method has its own lattice and elastic constants, and its cutoff's middle is 510 eV in HSE06, 570 eV in DD-r²SCAN, 570 eV in r²SCAN and 570 eV in HSEsol. DD-r²SCAN is a dielectric-dependent global hybrid on r²SCAN, whose 22.6% of exact exchange is the inverse of r²SCAN's optical permittivity. Each relaxed cell was searched for lower electronic states, with an open shell's net spin held. A strained one starts from the unstrained structure and magnetic order, so another form may come lower under strain. Dipoles come from the stress less the perfect supercell's, averaged over the defect's own symmetry. Charged formation energies have Kumagai and Oba's correction, with r²SCAN's static permittivity and its slope in the strain. Their dipoles take the band edge's own slope, in place of the program's estimated offset.", "known_error": "Against measurements, and as a share of their mean size, HSE06 missed the volumes of 12 dopants in Si, Ge, GaAs and diamond by 20% on average, the pressure shifts of 16 levels in Si, Ge, GaAs and InP by 19%, and the traceless dipoles of 6 defects in Si and diamond by 26%, with every clear sign right. Most of those levels' shifts are largely the band's own. No other host was checked, and so no oxide or nitride.", "definitions": "Strain and stress are positive in tension. The conventional cell's a lies along x and its b in the plane of x and y, and tensors are listed as xx, yy, zz, yz, xz and xy. The elastic dipole is minus the formation energy's slope in the strain, with the atoms' chemical potentials fixed. The relaxation volume is that energy's slope in the pressure, where 1 Å³ is 6.24 meV/GPa. It's the crystal's change of volume at a fixed number of sites. An atom's listed neighbours are only its nearest, and may leave out bonds that are over about a tenth longer. A charged defect's values depend on where its electrons go, and have the Fermi level tied to the valence band's top unless they name the conduction band. Where a strain splits either edge, dipoles and slopes take its mean, while the series takes the highest valence state and the lowest conduction one. Under biaxial strain the crystal is a film on the named plane with a free face, and under uniaxial stress a bar along the named direction with free sides, both by linear elasticity. Slopes are for the printed orientation under each equivalent plane or direction. The series takes at each sign the one that lowers the energy most, as if the defect could turn. Each charge is oriented and turned by itself, so the difference of two charges' printed slopes needn't be a level's. The values hold only for the printed form and its copies under the host's symmetry. Any form on an unlike site or along an unlike bond wasn't strained, though it can lie close in energy and have slopes of the other sign.", "notes": ["This host's stress is far from linear in a strain of 1%, so its elastic constants, and the volumes and slopes that rest on them, are rough.", "All the methods share a supercell and k-point that needn't have the host's symmetry. Where an unpaired electron has nearly equal orbitals to choose from, that can pick one or turn the dipole.", "r²SCAN has no value for the charge +1, since a carrier spread over the supercell.", "At a biaxial strain of -2% in HSE06, the charge +1 may have changed its form, as an atom moved 0.25 Å, its spin moved and its energy is 200 meV higher than the stresses account for.", "The series has no value for the charge +1 at a biaxial strain of -1%, since the whole supercell distorted, so the strained host may not be stable around it.", "r²SCAN has no value for the charge 0, since a carrier spread over the supercell.", "The series has no value for the charge 0 at a biaxial strain of -2% and a biaxial strain of -1%, since the whole supercell distorted, so the strained host may not be stable around it."], "host_crystal": {"space_group": "R-3c", "a_b_c_Å": {"HSE06": [5.359, 5.359, 13.07], "DD-r²SCAN": [5.341, 5.341, 13.046], "r²SCAN": [5.369, 5.369, 13.111], "HSEsol": [5.32, 5.32, 12.979]}, "volume_per_atom_Å3": {"HSE06": 10.83, "DD-r²SCAN": 10.74, "r²SCAN": 10.91, "HSEsol": 10.6}, "bulk_modulus_GPa": {"HSE06": 200, "DD-r²SCAN": 211, "r²SCAN": 200, "HSEsol": 211}, "elastic_constants_in_HSE06_GPa": {"C11": 333, "C12": 166, "C13": 95, "C14": 47, "C24": -47, "C33": 425, "C44": 115, "C56": 47, "C66": 83}, "band_gap_eV": {"HSE06": 5.46, "DD-r²SCAN": 6.22, "r²SCAN": 4.39, "HSEsol": 5.35}, "gap_under_pressure_meV_per_GPa": {"HSE06": -9.1, "DD-r²SCAN": -8.3, "r²SCAN": -5.9, "HSEsol": -11.1}, "dipole_to_add_per_unit_charge_for_the_conduction_band_in_HSE06_eV": [-3.9, -3.9, 2.6, 0.0, 0.0, 0.0]}, "states": [{"charge": 1, "net_spin_μB": 2, "structure_in_HSE06": {"point_group_within_0.04_Å": "1", "in_words": "One Sr has 12 O at 2.53 to 2.91 Å and 8 Al at 3.21 to 3.38 Å, and lies on a site of La, which in the perfect crystal has 12 neighbours at a mean 2.68 Å. The largest moments, in μB, are 0.52 on O, 0.51 on O, 0.12 on O and 0.10 on O.", "nearest_atoms_Å": ["Sr 0.00 0.00 0.00", "O -1.24 2.20 0.07", "O -1.23 -2.28 0.02", "O 2.61 -0.03 0.01", "O 0.19 1.51 -2.15", "O 1.32 0.79 2.14", "O -1.44 -0.70 -2.19", "O 1.29 -1.01 -2.16", "O -1.42 0.58 2.27", "O 0.12 -1.63 2.21", "O -2.78 -0.07 0.04", "O 1.48 2.44 0.04", "O 1.49 -2.50 0.09", "Al 0.03 3.04 -1.04", "Al 0.03 -0.05 -3.22", "Al -2.63 1.49 1.14", "Al 0.02 -0.07 3.28", "Al -2.68 -1.57 -1.06", "Al 2.73 1.54 1.15", "Al 2.69 -1.65 -1.06"]}, "Bader_charges_and_volumes_in_HSE06": "Sr +1.62 e and 14.6 Å³; the perfect host's Al +2.59 e and 3.1 Å³; the perfect host's La +2.19 e and 16.3 Å³; the perfect host's O -1.59 e and 11.6 Å³", "elastic_dipole_eV": {"HSE06": [1.7, 3.4, 0.0, -3.0, 0.0, 2.0], "DD-r²SCAN": [3.2, 1.7, 1.6, -2.8, 0.1, 1.8], "HSEsol": [0.9, 2.8, -0.3, -2.8, 0.0, 2.0]}, "relaxation_volume_Å3": {"HSE06": 1.4, "DD-r²SCAN": 1.7, "HSEsol": 0.9}, "relaxation_volume_with_the_Fermi_level_at_the_conduction_band_Å3": {"HSE06": -0.1, "DD-r²SCAN": 0.3, "HSEsol": -0.9}, "slopes_of_the_formation_energy": {"meV_per_%_of_biaxial_strain": {"(0 0 1)": {"HSE06": -51, "DD-r²SCAN": -42, "HSEsol": -38}}, "meV_per_%_of_strain_under_uniaxial_stress": {"[1 0 0]": {"HSE06": -17, "DD-r²SCAN": -38, "HSEsol": -12}, "[1 1 0]": {"HSE06": -35, "DD-r²SCAN": -18, "HSEsol": -32}, "[0 1 0]": {"HSE06": 18, "DD-r²SCAN": 27, "HSEsol": 23}}}}, {"charge": 0, "net_spin_μB": 1, "structure_in_HSE06": {"point_group_within_0.04_Å": "1", "in_words": "One Sr has 12 O at 2.53 to 2.92 Å, 8 Al at 3.22 to 3.38 Å and 1 La at 3.70 Å, and lies on a site of La, which in the perfect crystal has 12 neighbours at a mean 2.68 Å. The largest moments, in μB, are 0.51 on O and 0.11 on O.", "nearest_atoms_Å": ["Sr 0.00 0.00 0.00", "O -1.30 2.17 0.04", "O 2.56 -0.06 0.03", "O -1.29 -2.29 -0.02", "O 0.12 1.52 -2.20", "O 1.23 -0.98 -2.17", "O 0.06 -1.61 2.15", "O 1.23 0.88 2.22", "O -1.50 -0.68 -2.21", "O 1.42 2.42 0.00", "O -1.50 0.60 2.27", "O -2.86 -0.08 0.04", "O 1.42 -2.55 0.04", "Al -0.04 3.04 -1.06", "Al 2.64 1.49 1.11", "Al -0.03 -0.05 -3.24", "Al 2.65 -1.59 -1.06", "Al -0.05 -0.05 3.27", "Al -2.70 1.49 1.11", "Al -2.74 -1.56 -1.08"]}, "Bader_charges_and_volumes_in_HSE06": "Sr +1.62 e and 14.6 Å³", "elastic_dipole_eV": {"HSE06": [-0.5, 2.5, 0.4, -1.0, -2.8, -0.2], "DD-r²SCAN": [-0.5, 2.0, 1.3, -0.6, -2.7, 1.9], "HSEsol": [-1.6, 2.1, 0.4, -0.9, -2.8, -0.9]}, "relaxation_volume_Å3": {"HSE06": 0.6, "DD-r²SCAN": 0.7, "HSEsol": 0.2}, "slopes_of_the_formation_energy": {"meV_per_%_of_biaxial_strain": {"(0 0 1)": {"HSE06": -18, "DD-r²SCAN": -8, "HSEsol": -3}}, "meV_per_%_of_strain_under_uniaxial_stress": {"[1 0 0]": {"HSE06": 12, "DD-r²SCAN": 13, "HSEsol": 23}, "[1 1 0]": {"HSE06": -26, "DD-r²SCAN": -49, "HSEsol": -18}, "[0 1 0]": {"HSE06": 1, "DD-r²SCAN": 30, "HSEsol": -7}}}}, {"charge": -1, "net_spin_μB": 0, "structure_in_HSE06": {"point_group_within_0.1_Å": "32", "in_words": "One Sr has 3 O at 2.56 to 2.57 Å, 6 O at 2.72 Å, 3 O at 2.87 to 2.88 Å and 8 Al at 3.26 to 3.27 Å, and lies on a site of La, which in the perfect crystal has 12 neighbours at a mean 2.68 Å.", "nearest_atoms_Å": ["Sr 0.00 0.00 0.00", "O -1.28 -2.22 0.00", "O 2.57 0.00 0.00", "O -1.28 2.22 0.00", "O 0.17 1.57 -2.21", "O 1.27 0.94 2.21", "O 1.27 -0.94 -2.21", "O 0.17 -1.57 2.21", "O -1.45 0.63 2.21", "O -1.45 -0.64 -2.22", "O 1.44 -2.49 0.00", "O 1.44 2.49 0.00", "O -2.87 0.00 0.00", "Al 0.00 0.00 -3.26", "Al 0.00 0.00 3.26", "Al 2.67 1.54 1.09", "Al 2.67 -1.54 -1.09", "Al 0.00 3.08 -1.09", "Al 0.00 -3.08 1.09", "Al -2.67 1.54 1.09"]}, "Bader_charges_and_volumes_in_HSE06": "Sr +1.61 e and 14.6 Å³", "elastic_dipole_eV": {"HSE06": [-0.1, -0.1, 1.5, 0.0, 0.0, 0.0], "DD-r²SCAN": [-0.4, -0.4, 1.2, 0.0, 0.0, 0.0], "r²SCAN": [-0.4, -0.4, 1.1, 0.0, 0.0, 0.0], "HSEsol": [-0.2, -0.2, 1.3, 0.0, 0.0, 0.0]}, "relaxation_volume_Å3": {"HSE06": 0.3, "DD-r²SCAN": 0.1, "r²SCAN": 0.1, "HSEsol": 0.2}, "relaxation_volume_with_the_Fermi_level_at_the_conduction_band_Å3": {"HSE06": 1.8, "DD-r²SCAN": 1.4, "r²SCAN": 1.0, "HSEsol": 2.0}, "slopes_of_the_formation_energy": {"meV_per_%_of_biaxial_strain": {"(0 0 1)": {"HSE06": 9, "DD-r²SCAN": 13, "r²SCAN": 12, "HSEsol": 11}}, "meV_per_%_of_strain_under_uniaxial_stress": {"[1 0 0], [1 1 0], [0 1 0]": {"HSE06": 2, "DD-r²SCAN": 3, "r²SCAN": 3, "HSEsol": 2}}}}], "levels": [{"transition": "(+1/0)", "above_the_valence_band_eV": {"HSE06": 0.1, "DD-r²SCAN": 0.5, "HSEsol": 0.06}, "growth_of_its_distance_from_the_valence_band_meV_per_GPa": {"HSE06": -5, "DD-r²SCAN": -6, "HSEsol": -4}, "growth_of_its_distance_from_the_conduction_band_meV_per_GPa": {"HSE06": -4, "DD-r²SCAN": -2, "HSEsol": -7}}, {"transition": "(0/-1)", "above_the_valence_band_eV": {"HSE06": 0.22, "DD-r²SCAN": 0.63, "HSEsol": 0.19}, "growth_of_its_distance_from_the_valence_band_meV_per_GPa": {"HSE06": -2, "DD-r²SCAN": -4, "HSEsol": 0}, "growth_of_its_distance_from_the_conduction_band_meV_per_GPa": {"HSE06": -7, "DD-r²SCAN": -5, "HSEsol": -11}}], "agreement_of_the_methods": "Each of the defect's volumes and slopes has 3 to 4 methods. Of the 15 that aren't close to zero, they differ on the sign of 2 (the volume of the charge +1 at the conduction band and the uniaxial slope for the charge 0 on [0 1 0]), and their range is a median 48% of the largest size. They agree on the order of the charges' volumes.", "series_in_HSE06": {"hydrostatic_pressure": {"volume_change_%": [-1.5, 0.0, 1.5], "pressure_GPa": [3.1, 0.0, -2.89], "band_gap_eV": [5.426, 5.456, 5.486], "charge_+1": {"change_in_formation_energy_meV": [23, 0, -28], "the_same_at_the_conduction_band_meV": [-8, 0, 2], "mean_distance_from_Sr_to_its_10_nearest_O_Å": [2.656, 2.669, 2.682]}, "charge_0": {"change_in_formation_energy_meV": [10, 0, -14], "mean_distance_from_Sr_to_its_10_nearest_O_Å": [2.664, 2.677, 2.69]}, "charge_-1": {"change_in_formation_energy_meV": [4, 0, -6], "mean_distance_from_Sr_to_its_9_nearest_O_Å": [2.657, 2.669, 2.68]}, "(+1/0)_above_the_valence_band_eV": [0.087, 0.1, 0.115], "(0/-1)_above_the_valence_band_eV": [0.217, 0.222, 0.229]}, "biaxial_strain_on_(0 0 1)": {"strain_%": [-2.0, -1.0, 0.0, 1.0, 2.0], "stress_GPa": [-9.81, -4.72, 0.0, 4.4, 8.5], "volume_change_per_unit_strain": 1.55, "band_gap_eV": [5.244, 5.36, 5.456, 5.516, 5.526], "rise_of_the_valence_top_beyond_its_mean_slope_meV": [13, 3, 0, 23, 87], "charge_+1": {"change_in_formation_energy_meV": [19, null, 0, -54, -100], "the_same_at_the_conduction_band_meV": [-194, null, 0, 6, -30], "mean_distance_from_Sr_to_its_10_nearest_O_Å": [2.674, null, 2.669, 2.682, 2.698]}, "charge_0": {"change_in_formation_energy_meV": [null, null, 0, -31, -80], "mean_distance_from_Sr_to_its_10_nearest_O_Å": [null, null, 2.677, 2.686, 2.699]}, "charge_-1": {"change_in_formation_energy_meV": [-20, -13, 0, -17, -78], "mean_distance_from_Sr_to_its_9_nearest_O_Å": [2.696, 2.664, 2.669, 2.674, 2.68]}, "(+1/0)_above_the_valence_band_eV": [null, null, 0.1, 0.124, 0.12], "(0/-1)_above_the_valence_band_eV": [null, null, 0.222, 0.236, 0.224]}, "uniaxial_stress_along_[1 0 0]_unless_another_is_named": {"strain_%": [-1.0, 0.0, 1.0], "stress_GPa": [-2.82, 0.0, 3.0], "volume_change_per_unit_strain": 0.34, "band_gap_eV": [4.99, 5.456, 5.163], "rise_of_the_valence_top_beyond_its_mean_slope_meV": [78, 0, 32], "charge_+1": {"direction": ["[0 1 0]", null, "[1 1 0]"], "change_in_formation_energy_meV": [55, 0, 19], "the_same_at_the_conduction_band_meV": [-412, 0, -274], "mean_distance_from_Sr_to_its_10_nearest_O_Å": [2.675, 2.669, 2.669]}, "charge_0": {"direction": ["[1 0 0]", null, "[1 1 0]"], "change_in_formation_energy_meV": [5, 0, -18], "mean_distance_from_Sr_to_its_10_nearest_O_Å": [2.684, 2.677, 2.693]}, "charge_-1": {"change_in_formation_energy_meV": [-80, 0, -30], "mean_distance_from_Sr_to_its_9_nearest_O_Å": [2.674, 2.669, 2.676]}, "(+1/0)_above_the_valence_band_eV": [0.051, 0.1, 0.064], "(0/-1)_above_the_valence_band_eV": [0.137, 0.222, 0.21]}}, "run_times": ["HSE06 relaxation and search for lower states of the perfect supercell, in the DFT code (160 atoms): 37 s on one H200.", "HSE06 relaxation and search for lower states, in the DFT code, 3 runs (160 atoms): 31 to 54 s each on one H100.", "HSE06 relaxations and searches for lower states under strain of the perfect supercell, in the DFT code, 5 runs (160 atoms): 50 to 96 s each on one H200.", "HSE06 relaxations and searches for lower states under strain, in the DFT code, 3 runs (160 atoms): 212 to 337 s each on one H100.", "DD-r²SCAN relaxation and search for lower states of the perfect supercell, in the DFT code (160 atoms): 49 s on one H200.", "DD-r²SCAN relaxation and search for lower states, in the DFT code, 3 runs (160 atoms): 43 to 71 s each on one H100.", "r²SCAN relaxation and search for lower states of the perfect supercell, in the DFT code (160 atoms): 339 s on 8 vCPUs (AMD EPYC).", "r²SCAN relaxation and search for lower states, in the DFT code, 3 runs (160 atoms): 201 to 602 s each on 8 vCPUs (AMD EPYC 9755).", "HSEsol relaxation and search for lower states of the perfect supercell, in the DFT code (160 atoms): 37 s on one H200.", "HSEsol relaxation and search for lower states, in the DFT code, 3 runs (160 atoms): 45 to 60 s each on one H100."]}